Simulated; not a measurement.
{"formula": "Y5O4(TeO3)2Cl3", "space_group": "C2/m", "property": "orbital make-up of the electronic states", "method": {"name": "r²SCAN, with Löwdin's projections of the states", "program": "our DFT code", "known_error": "In our tests on 61 crystals, our DFT code and VASP agreed within 0.05 eV on a centre and 1 point on a share nine times in ten, but another choice of orbitals often changes a share by 10 to 60% of itself, and typically moves a centre by 0.1 eV, or by 0.3 for an early metal's d and 0.7 for a metal's p."}, "notes": ["Our DFT code projects the states on free atoms' orbitals, made orthogonal by Löwdin's method, and our own script averages over energy, so counts and shares are approximate.", "A shell's centre is the mean energy of the middle 80% of its filled states, over all its element's atoms, and its marks are the means around their 10% and 90% points. Its count includes its share of the bonds, so a formally empty shell has one too.", "What a shell has below the lowest energy that is counted, as in the 2s bands of N, O and F, is left out, so its count can be short.", "Energies are from the valence-band top, and states are counted down to −12 eV, or −17 for Te 5s. A shell may have gaps between its marks, so its centre is a mean and needn't be a level. Weight in a distant band can pull a mark far out, and the centre too.", "The shares of the highest filled and the lowest empty state are means over any states that are degenerate with them. Those within 0.3 eV can differ, since a flatter band nearby can outweigh that state.", "The rest of the states lies in shells that aren't named, such as most elements' outer s, or in no orbital, as between the atoms. Most metals' empty p shells aren't projected on, so their neighbours' counts and shares take in part of that weight.", "The d shell of Y is wide enough to take in part of the neighbours' states, so its weight in the filled states can be too high.", "These states are calculated without spin–orbit coupling, which would split Te 5p.", "The remaining notes are on the crystal's structure and ground state.", "The gap in r²SCAN is typically 20 to 30% too narrow, by our tests."], "structure": {"cell": {"a": 12.105, "b": 5.534, "c": 10.001, "beta": 90.47}, "sites": [["Y", "2a", 0, 0, 0], ["Y", "4i", 0.2888, 0, 0.9], ["Y", "4i", 0.4049, 0, 0.2237], ["Te", "4i", 0.0907, 0, 0.3305], ["Cl", "2d", 0, 0.5, 0.5], ["Cl", "4i", 0.1629, 0, 0.657], ["O", "4i", 0.238, 0, 0.293], ["O", "8j", 0.0587, 0.2447, 0.2013], ["O", "8j", 0.1439, 0.2533, 0.9426]], "relaxed_in": "r²SCAN", "starting_structure": "a guess, made by putting other elements into another crystal's structure, and relaxing or resizing it with learned potentials"}, "values": {"filled_shells": {"Y 4d": {"electrons_per_atom": 1.2, "centre_eV": -2.26, "lower_mark_eV": -4.3, "upper_mark_eV": -0.8}, "Te 5s": {"electrons_per_atom": 1.3, "centre_eV": -7.95, "lower_mark_eV": -9.5, "upper_mark_eV": -0.8}, "Te 5p": {"electrons_per_atom": 1.9, "centre_eV": -4.15, "lower_mark_eV": -5.0, "upper_mark_eV": -1.2}, "Cl 3p": {"electrons_per_atom": 5.6, "centre_eV": -1.43, "lower_mark_eV": -2.9, "upper_mark_eV": -0.4}, "O 2p": {"electrons_per_atom": 4.9, "centre_eV": -2.01, "lower_mark_eV": -4.6, "upper_mark_eV": -0.4}}, "shares_within_0.3_eV_of_the_valence_band_top_percent": {"O 2p": 71, "Cl 3p": 20, "Y 4d": 3, "Te 5s": 2, "Te 5p": 2, "the rest": 2}, "shares_within_0.3_eV_of_the_conduction_band_bottom_percent": {"Te 5p": 55, "O 2p": 18, "Y 4d": 9, "Cl 3p": 2, "the rest": 15}, "shares_of_the_highest_filled_state_percent": {"O 2p": 83, "Cl 3p": 10, "Y 4d": 5, "the rest": 2}, "shares_of_the_lowest_empty_state_percent": {"Te 5p": 56, "O 2p": 17, "Y 4d": 11, "Cl 3p": 1, "the rest": 15}}, "ground_state": {"method": "r²SCAN", "program": "our DFT code", "energy_above_hull_meV_per_atom": 0, "magnetic_order": "none"}, "run_times": {"this_property": ["Our DFT code, r²SCAN single point with density of states (20 atoms, 75 k-points, 726-point k-mesh for the density of states): 74 s on 16 vCPUs (Intel Xeon)."]}}